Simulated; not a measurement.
{"material": "amorphous Ge₂₉Ga₆Te₆₅", "family": "chalcogenide glasses", "design": {"Ge": 29, "As": 0, "Sb": 0, "Si": 0, "Ga": 6, "chalcogens": {"Te": 100}}, "nominal_atomic_percent": {"Ge": 29, "Ga": 6, "Te": 65.0}, "method": "One small cell of this glass, which a learned potential quenched from the melt. r²SCAN-D3 in the DFT code relaxed the atoms without spin, in a cell whose volume the potential had set, and HSE06 was run on the result. A gap lies between a cell's highest filled and lowest empty levels at Γ. The gap without tail states leaves about four orbitals per hundred atoms out of each band. The formation energy is from the elements' crystals, with no correction. The quench is many orders of magnitude faster than any real melt's, and the glass has no hydrogen or pores, so a deposited film may be denser or lighter. This composition may crystallise or unmix when it is really melted. In tests r²SCAN-D3 lowered the potential's resting cells by 20 to 75 meV/atom, so the potential's structures are approximate.", "check_against_measurements": "None of these values has been checked against measurements.", "atoms_in_the_cell": {"Ga": 4, "Ge": 23, "Te": 51}, "shows_crystalline_order": false, "formation_energy_ev_per_atom": 0.006, "r2scan_gap_ev": 0.623, "r2scan_gap_without_tail_states_ev": 0.973, "hse06_gap_ev": 0.937, "hse06_gap_without_tail_states_ev": 1.29, "relaxation": {"converged": true, "steps": 21, "energy_change_ev": -2.959, "largest_force_left_ev_per_angstrom": 0.036}, "structure_from_the_learned_potential": {"cubic_cell_side_angstrom": 13.836, "positions_angstrom": {"Ga": [[1.093, 11.646, 0.977], [2.976, 9.701, 12.595], [4.241, 10.942, 8.882], [11.228, 11.856, 10.461]], "Ge": [[7.856, 1.926, 3.486], [11.559, 7.265, 7.971], [6.231, 11.949, 5.666], [9.688, 6.232, 11.85], [7.585, 9.734, 2.472], [4.062, 1.765, 0.647], [7.88, 6.583, 8.574], [8.658, 5.634, 1.95], [12.274, 9.546, 8.554], [0.114, 1.259, 3.241], [1.727, 4.546, 2.926], [11.372, 5.881, 10.01], [13.671, 1.366, 0.591], [7.389, 4.043, 0.456], [2.9, 0.756, 9.825], [12.45, 11.952, 4.31], [12.159, 12.858, 6.806], [6.667, 13.718, 9.668], [9.151, 13.821, 4.506], [12.597, 4.896, 0.922], [0.096, 8.603, 5.314], [13.438, 3.297, 10.898], [7.529, 4.931, 5.442]], "Te": [[13.006, 4.123, 3.457], [12.833, 13.803, 9.588], [2.23, 8.462, 3.794], [2.627, 9.265, 10.068], [2.43, 2.691, 6.324], [3.149, 13.075, 7.728], [5.073, 1.353, 11.141], [8.548, 11.055, 4.694], [1.254, 13.057, 11.216], [11.062, 13.531, 2.687], [11.889, 9.418, 3.915], [9.008, 0.812, 10.363], [1.84, 2.326, 13.014], [9.09, 9.875, 0.413], [12.854, 12.793, 13.707], [6.58, 0.326, 7.073], [5.766, 3.073, 4.509], [13.736, 1.578, 6.052], [5.236, 10.858, 1.898], [4.795, 4.515, 0.651], [8.318, 8.125, 10.722], [8.049, 4.202, 11.801], [1.317, 5.558, 0.535], [10.409, 1.061, 6.527], [10.691, 6.87, 0.579], [12.574, 9.72, 11.111], [13.692, 5.988, 11.114], [2.753, 2.101, 3.11], [5.331, 6.622, 7.845], [9.36, 7.494, 6.589], [1.921, 3.136, 9.195], [7.668, 1.492, 0.944], [5.126, 9.807, 6.655], [0.898, 9.155, 0.267], [3.125, 5.998, 4.601], [5.058, 13.06, 3.581], [0.512, 10.421, 7.187], [3.281, 12.28, 13.376], [4.998, 8.348, 13.543], [5.282, 3.874, 8.356], [11.369, 3.473, 9.109], [4.427, 6.064, 12.107], [10.215, 11.156, 8.06], [11.667, 2.803, 13.421], [13.487, 6.316, 6.527], [6.995, 7.235, 3.195], [8.136, 3.802, 8.11], [6.349, 11.257, 10.373], [9.38, 12.564, 12.153], [1.154, 12.303, 3.531], [9.6, 3.969, 3.857]]}}, "structure_relaxed_by_dft": {"cubic_cell_side_angstrom": 13.836, "positions_angstrom": {"Ga": [[1.202, 11.802, 1.261], [2.942, 9.924, 12.923], [4.366, 11.096, 9.283], [11.362, 11.725, 10.84]], "Ge": [[7.765, 1.627, 3.412], [11.488, 7.151, 7.746], [6.383, 11.652, 5.991], [9.558, 6.178, 11.332], [7.915, 9.689, 2.559], [3.934, 2.082, 0.61], [7.775, 6.595, 8.024], [9.325, 5.545, 2.082], [12.035, 9.347, 8.678], [13.492, 1.094, 3.482], [1.329, 5.059, 2.372], [11.347, 5.641, 9.675], [13.578, 1.826, 0.681], [7.672, 4.134, 0.602], [3.093, 0.791, 9.727], [12.277, 11.721, 4.482], [12.114, 12.569, 7.145], [6.946, 13.672, 9.911], [9.064, 13.547, 4.41], [12.328, 5.085, 0.33], [0.004, 8.626, 5.355], [13.084, 2.857, 10.569], [7.541, 4.562, 5.371]], "Te": [[12.613, 5.22, 2.965], [12.989, 13.619, 9.838], [2.399, 8.812, 4.357], [2.257, 10.122, 10.412], [1.958, 2.723, 6.203], [3.51, 13.105, 7.699], [5.326, 1.679, 10.811], [8.721, 10.907, 4.956], [1.68, 13.378, 11.67], [11.084, 13.383, 2.743], [12.008, 9.21, 3.587], [9.281, 0.755, 10.499], [1.833, 2.39, 12.642], [9.721, 10.267, 0.886], [13.134, 13.096, 0.004], [6.641, 0.195, 7.233], [5.734, 2.718, 4.525], [13.384, 1.178, 6.258], [5.355, 10.354, 2.396], [4.955, 4.777, 0.783], [8.164, 8.064, 10.143], [8.059, 4.132, 11.833], [1.051, 5.52, 13.568], [9.58, 0.568, 6.824], [10.606, 7.073, 13.588], [12.531, 9.377, 11.189], [13.75, 5.739, 10.591], [2.326, 2.618, 2.834], [5.315, 6.488, 7.071], [9.459, 7.219, 6.102], [1.875, 3.041, 8.967], [7.653, 1.513, 0.824], [5.47, 9.639, 7.307], [0.888, 9.328, 0.556], [2.948, 6.16, 4.142], [5.203, 12.679, 3.882], [0.214, 10.429, 7.323], [3.546, 12.439, 0.086], [5.233, 8.684, 13.263], [5.168, 4.004, 8.55], [11.46, 3.394, 8.424], [4.675, 6.185, 12.254], [10.116, 11.095, 8.429], [11.406, 2.797, 13.251], [13.602, 6.287, 6.497], [7.265, 7.166, 2.883], [8.002, 3.916, 8.247], [6.325, 11.453, 10.983], [9.542, 12.62, 12.496], [1.027, 12.487, 3.824], [9.616, 3.35, 4.119]]}}, "run_times": ["a learned potential's quench at 0.5 K/ps in LAMMPS, 4 melts to a run, 4 runs (400 atoms): 5,839 to 6,432 s each on 4 vCPUs (AMD EPYC).", "a learned potential's quench of 6 small cells in LAMMPS (78 atoms): 240 s on 4 vCPUs (AMD EPYC).", "r²SCAN-D3 relaxation, 6 runs (78 to 81 atoms): 113 to 669 s each on 16 vCPUs (AMD EPYC, Intel Xeon).", "r²SCAN-D3 single point, 6 runs (78 to 81 atoms): 10 to 20 s each on 16 vCPUs (AMD EPYC, Intel Xeon).", "HSE06 single point, 6 runs (78 to 81 atoms): 32 to 64 s each on 16 vCPUs (AMD EPYC, Intel Xeon)."]}